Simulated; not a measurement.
{"property": "binding of a point defect to a dislocation", "host": "Al", "host_structure": "fcc", "dislocation": "1/2⟨110⟩ edge dislocation", "burgers_vector": "1/2⟨110⟩, 2.84 Å long", "line": "⟨112⟩", "glide_plane": "{111}", "defect": "Si in place of Al", "series": ["Substitutes for Al, and its vacancy, at the 1/2⟨110⟩ edge dislocation in Al, by defect", "Si in place of Al at the dislocations of Al, by dislocation", "Substitutional Si at the 1/2⟨110⟩ edge dislocation in fcc elements, by host"], "definition": "The defect's energy in the perfect crystal less that at its best place found at the core, each over the same cell without it, so that a positive value means attraction. The defect is defined by the atoms added and removed, and may take any shape.", "cell": "A periodic cell of 744 atoms, 9.8 Å long along the line, has two straight dislocations of opposite sign. Each lies 25 Å from the nearest other, and the cell was strained to cancel its mean normal stresses across the line, which leaves shear stresses of up to 0.4 GPa. Like dislocations repeat every 44 Å on a glide plane, which makes a split or spread core narrower than a lone one. One dislocation takes the defect.", "method": "Plane-wave PAW DFT in our DFT code, at 0 K, with no vibrations or spin–orbit coupling. Every run has a cutoff of 330 eV (the middle of its fade, and below the program's default for many elements) and Gaussian smearing of 0.25 eV. PBEsol relaxed the structures, at its own lattice. The values in r²SCAN and RPBE are single points on those, scaled to each one's own volume. Each supercell's energy follows our DFT code's search for lower electronic states, magnetic ones included. The reference is a perfect supercell of 288 atoms with the same length along the line. Forces are under 0.02 eV/Å, with the atoms over 11 Å across the line from the defect held, on a 1×1×2 k-mesh that is shifted by a quarter step. Half-shifted meshes of 2×2×7 and 3×3×7 in the two cells, run from the same moments with no new search, change PBEsol's binding by +0.00 eV, which is added to each method's value. They also decide between places within 0.08 eV.", "search": "At the core the learned potential PET-MAD made 45 relaxations, from unlike sites and from random leaps. DFT relaxed 6 structures: the lowest of those and some sites picked for their strain or bonding. The perfect crystal was searched likewise, with 2 in DFT.", "known_errors": "This kind of calculation narrowly missed its check against measurements. r²SCAN gave 9 of 13 bindings within a factor of 1.5 (median error 18%), while H in Al, N in Fe, O in Ta and Ag in Al were 36 to 70% too weak. Differences between like cases had 13 of 16 signs right, but a median error of 53%, where 50% was allowed. That covers only the hosts Al, Fe, Ni, Cu, Ag, Ta and W. In a test with embedded-atom potentials, this cell bound a vacancy 16% more strongly in Al and 26% more strongly in Cu than a cell over twice as wide. In 5 DFT repeats, a line at least half as long again changed the binding by 0.015 eV (3%) on average. In 11 random cases, a search twice as wide and from another seed changed none by over 0.03 eV (3%). On nine bindings in Al, Cu, Mo and W, eight of them in smaller cells, r²SCAN in VASP differed by 0.012 eV (2%) on average, and by at most 0.035 eV (9%). On 27 in Al, Nb and Ta it differed by 0.029 eV (4%) on average, and most for Fe, whose moments differed too: by 0.12 eV (14%) in Ta, and by 0.23 eV in Nb, where our DFT code found no binding. In 58 tests of r²SCAN, PBEsol and RPBE on small cells, these settings gave forces within 0.5% of those at 600 eV with the default cores.", "binding_energy_eV": {"PBEsol": 0.16, "r²SCAN": 0.2, "RPBE": 0.15}, "agreement": "All find attraction. They span 0.05 eV, or 29% of their mean size.", "second_code": {"about": "r²SCAN single points on the same structures and k-points, in VASP at 520 eV with its own PAW files and from the same starting moments, without the finer meshes' correction.", "binding_eV": {"VASP": 0.2, "our DFT code": 0.2}}, "by_place": {"about": "PBEsol's binding at each unlike place that it relaxed, on the relaxations' mesh, plus the finer meshes' change of the best place's binding. So the other rows can be 0.1 eV off.", "columns": ["x from the core's middle (Å)", "y", "the clean site's volume (% over the crystal's)", "nearest atoms", "binding (eV)"], "rows": [[3.2, -1.1, -2.0, "11 Al at 2.63–2.88 Å", 0.16], [4.6, -1.0, -1.9, "11 Al at 2.63–2.87 Å", 0.14], [-2.1, -1.1, -1.7, "11 Al at 2.62–2.90 Å", 0.14], [3.3, -3.4, -2.4, "12 Al at 2.70–2.93 Å", 0.04], [3.4, -12.7, 0.0, "12 Al at 2.80–2.84 Å", 0.0, "between the dislocations"], [-2.5, 1.5, 8.0, "12 Al at 2.70–3.24 Å", -0.02]]}, "structures_in_PBEsol": {"about": "Of the main states. Atoms are given in Å from the guest, with z along the line, and at the core y normal to {111}. The crystal's nearest neighbours are 2.84 Å apart. A Löwdin charge depends on its basis, and suits only a comparison of the two places.", "clean_core": {"atoms_unlike_the_crystal's_by_common_neighbour_analysis_in_4.92_ang_of_line": {"hcp": 7, "other": 8}}, "at_the_core": {"ang_from_the_core's_middle": 3.4, "side": "the extra half-plane's (compressed)", "clean_site's_Voronoi_volume_percent_over_the_crystal's": -2.0, "nearest_atoms": "11 Al at 2.63–2.88 Å", "ang_off_its_site": 0.06, "host_atoms_that_moved_over_0.3_bonds": 0, "Lowdin_charge_e": 0.02, "moment_added_to_the_cell_muB": 0.0, "atoms": ["Si 0.00 0.00 0.00", "Al -2.62 0.10 -0.10", "Al 2.63 0.17 0.11", "Al -1.30 0.07 2.37", "Al 1.31 0.10 -2.37", "Al 0.58 2.39 1.15", "Al -1.29 -2.31 -0.76", "Al 1.43 -2.26 -0.71", "Al -0.97 2.40 -1.19", "Al -1.34 0.04 -2.53", "Al 1.35 0.06 2.53", "Al 0.07 -2.30 1.72", "Al 2.14 2.52 -1.37", "Al -2.56 2.45 1.30", "Al -2.65 -2.32 1.69", "Al 0.07 -2.30 -3.19", "Al 2.80 -2.20 1.76"]}, "in_the_perfect_crystal": {"nearest_atoms": "12 Al at 2.82–2.83 Å", "ang_off_its_site": 0.0, "host_atoms_that_moved_over_0.3_bonds": 0, "Lowdin_charge_e": 0.05, "moment_added_to_the_cell_muB": 0.0, "atoms": ["Si 0.00 0.00 0.00", "Al 1.41 -2.30 -0.81", "Al -1.41 2.30 0.81", "Al 0.00 2.30 -1.63", "Al 0.00 -2.30 1.63", "Al -2.82 0.00 0.00", "Al 2.82 0.00 0.00", "Al -1.41 -2.30 -0.81", "Al 1.41 2.30 0.81", "Al -1.41 0.00 2.44", "Al 1.41 0.00 -2.44", "Al -1.41 0.00 -2.45", "Al 1.41 0.00 2.45", "Al 0.00 -2.31 -3.27", "Al 0.00 2.31 3.27", "Al -2.84 -2.31 1.64", "Al 2.84 2.31 -1.64", "Al -2.84 2.31 -1.64", "Al 2.84 -2.31 1.64"]}}, "run_times": ["PBEsol relaxation of the host alone in the dipole's cell, with a search for lower electronic states, in our DFT code (744 atoms): 41 s on one H100.", "a search of a defect's sites and shapes, with the learned potential PET-MAD, 2 runs (288 to 744 atoms): 78 to 126 s each on 16 vCPUs (Intel Xeon).", "PBEsol relaxation of the defect in the dipole's cell, with a search for lower electronic states, in our DFT code, 6 runs (744 atoms): 39 to 52 s each on one H200.", "PBEsol single point of the host alone in the dipole's cell, on a finer mesh, in our DFT code (744 atoms): 31 s on one H100.", "PBEsol single point of the defect in the dipole's cell, on a finer mesh, in our DFT code, 2 runs (744 atoms): 30 to 32 s each on one H100.", "PBEsol single point of the defect in the dipole's cell, on a finer mesh, in our DFT code (744 atoms): 28 s on one H200.", "r²SCAN single point of the defect in the dipole's cell, with a search for lower electronic states, in our DFT code (744 atoms): 48 s on one H200.", "r²SCAN single point of the host alone in the dipole's cell, with a search for lower electronic states, in our DFT code (744 atoms): 47 s on one H100.", "RPBE single point of the defect in the dipole's cell, with a search for lower electronic states, in our DFT code (744 atoms): 35 s on one H100.", "RPBE single point of the host alone in the dipole's cell, with a search for lower electronic states, in our DFT code (744 atoms): 30 s on one H200.", "PBEsol relaxation of the host alone in the perfect supercell, with a search for lower electronic states, in our DFT code (288 atoms): 209 s on 8 vCPUs (AMD EPYC).", "PBEsol relaxation of the defect in the perfect supercell, with a search for lower electronic states, in our DFT code, 2 runs (288 atoms): 333 to 335 s each on 8 vCPUs (AMD EPYC).", "PBEsol single point of the host alone in the perfect supercell, on a finer mesh, in our DFT code (288 atoms): 161 s on 32 vCPUs (AMD EPYC).", "PBEsol single point of the defect in the perfect supercell, on a finer mesh, in our DFT code (288 atoms): 118 s on 32 vCPUs (AMD EPYC).", "r²SCAN single point of the defect in the perfect supercell, with a search for lower electronic states, in our DFT code (288 atoms): 326 s on 8 vCPUs (AMD EPYC).", "r²SCAN single point of the host alone in the perfect supercell, with a search for lower electronic states, in our DFT code (288 atoms): 309 s on 8 vCPUs (AMD EPYC).", "RPBE single point of the defect in the perfect supercell, with a search for lower electronic states, in our DFT code (288 atoms): 256 s on 8 vCPUs (AMD EPYC).", "RPBE single point of the host alone in the perfect supercell, with a search for lower electronic states, in our DFT code (288 atoms): 231 s on 8 vCPUs (AMD EPYC)."]}